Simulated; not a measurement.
{"formula": "Y6Ir5Ag", "space_group": "Immm", "property": "plasma frequency and Fermi velocity", "method": {"name": "r²SCAN", "program": "The DFT code and BoltzTraP2 26.3.1", "known_error": "In our tests on 28 metals, its plasma frequencies missed the measured ones by 13% in the median and were mostly too high, most of all in the magnets Fe and FeSn, at 1.7 and 2.6 times the measured."}, "notes": ["BoltzTraP2 interpolated the bands from 980 irreducible k-points. The sums over the Fermi surface are at 300 K, without spin–orbit coupling. The plasma frequency is Drude's, unscreened. All electrons are taken to have one mean free path λ, which isn't calculated. Correlations that make electrons heavier are left out."], "values": {"plasma_frequency_eV": 4.17, "rms_fermi_velocity_1e5_m_per_s": 5.73, "resistivity_times_mean_free_path_1e-16_ohm_m2": 17.1, "lowest_plasma_frequency_eV": 3.37, "highest_plasma_frequency_eV": 4.65, "resistivity_times_mean_free_path_along_best_axis_1e-16_ohm_m2": 14.2, "resistivity_times_mean_free_path_along_worst_axis_1e-16_ohm_m2": 23.9}, "structure": {"cell": {"a": 4.91, "b": 6.768, "c": 14.753}, "sites": [["Y", "4g", 0, 0.2426, 0], ["Y", "8l", 0, 0.2533, 0.3298], ["Ir", "2b", 0, 0.5, 0.5], ["Ir", "4i", 0, 0, 0.1663], ["Ir", "4j", 0.5, 0, 0.3357], ["Ag", "2c", 0.5, 0.5, 0]], "relaxed_in": "r²SCAN", "starting_structure": "a guess, made by putting other elements into another crystal's structure, and relaxing or resizing it with learned potentials"}, "ground_state": {"method": "r²SCAN", "program": "dft", "energy_above_hull_meV_per_atom": 7, "magnetic_order": "none"}, "notes_on_the_results": {"notes": ["The plasma frequency is 4.65 eV along c, 4.38 along a and 3.37 along b, with a root mean square of 4.17. On their own k-mesh, these sums have 0.41 states per eV and atom at the Fermi level.", "The resistivity times λ is 14.2 × 10⁻¹⁶ Ω m² along c, 15.8 along a and 23.9 along b, with a harmonic mean of 17.1."]}, "run_times": {"this_property": ["r²SCAN single point with band energies, 7 runs (12 atoms, 200 k-points): from 10 s (bands at 65 k-points) to 42 s (bands at 980 k-points) on 16 vCPUs (AMD EPYC), summing to 2.7 min.", "BoltzTraP2, band interpolation and Boltzmann transport, 4 runs (12 atoms, 8 bands): from 6 s (65 irreducible k-points) to 11 s (980 irreducible k-points) on 4 vCPUs (AMD EPYC), summing to 32 s.", "Together these used 45 vCPU-minutes."]}}